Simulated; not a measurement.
{"series": "Co clusters on bare RuO₂(110)", "what_changes": "the number of atoms", "about": "These values are gathered from the members' own records, and the series may have further members that aren't given here. A pair of members is compared in the methods that have both. The methods disagree on it if two put it in opposite orders, each by more than any stated margin, and it's otherwise too close to tell if one is within that margin. Signs are counted likewise. A percentage is null where the mean size is within the margin. Agreement between methods doesn't show that they're right.", "quantities": [{"quantity": "heaped less flat, for the whole cluster (positive if flat is lower), in eV", "methods_and_checks": ["Slab DFT in our DFT code, on the lowest flat and heaped clusters that a search with learned potentials and DFT found. Each semilocal method relaxed those, and any hybrid's or VASP's values are single points. A positive binding is a gain. One that breaks or much stretches a bond of the slab counts as reacted, and is used only where no other was found, or where most clusters react. A cluster is heaped if an atom sits on top of others, or stands over 1.2 Å above one and clearly further from the slab, so an upright one counts. Any other is called flat, and can be tilted, puckered or even three-dimensional. Either may be a saddle. This method missed our own marks against measurements. In r²SCAN+rVV10, dimers' binding on metals had a median error of 47% (0.09 eV; always guessing the measured median gives 34%), too strong in 6 of 14, with the right sign in 10 of 11 changes over 0.1 eV. Lone atoms' binding, nearly all on metals, had a median error of 26% (0.53 eV; always guessing the measured median gives 15%), too strong in 21 of 26, with the right sign in 48 of 62 changes over 0.1 eV. Whether the flat cluster of six is the lower gave the observed wetting in 50 of 59 pairs, and wrongly said 'wets' in 9 and 'does not wet' in 0, while guessing that metals alone are wetted gets 50. No nitride, silica or passivated face was among these. The search can miss a form's lowest cluster, and the slab, its mesh or a sheet's cell can be too small. A search of twice the effort from another seed, on 25 random pairs whose surface mostly stays intact, ended over 0.1 eV lower for 8 of 129 structures and as much higher for 1 (by at most 1.2 eV, or 11% of that one's binding against free atoms). It found 6 forms that the first hadn't, and missed 3. With a denser mesh (and a metal one layer thicker) or a wider sheet, the binding per atom of 12 clusters of four against free atoms moved by at most 0.09 eV (2%). Heaped less flat moved by at most 0.11 eV (10% of its mean size), but for one case whose new search missed the lowest heap, by 2.0 eV."], "members": [{"member": "2 atoms", "note": "A reacted structure lies 0.5 eV lower in PBEsol. In r²SCAN+rVV10 its lone adatom is another, from a wider search. Its own record lists doubts.", "PBEsol": 1.9, "r²SCAN+rVV10": 1.95, "RPBE": 1.22}, {"member": "3 atoms", "note": "In r²SCAN+rVV10 its lone adatom is another, from a wider search. Its own record lists doubts.", "PBEsol": 1.0, "r²SCAN+rVV10": 1.05, "RPBE": 0.61}, {"member": "4 atoms", "note": "In r²SCAN+rVV10 its lone adatom is another, from a wider search. Its own record lists doubts.", "PBEsol": 0.58, "r²SCAN+rVV10": 1.01, "RPBE": 0.38}, {"member": "5 atoms", "note": "In r²SCAN+rVV10 its lone adatom is another, from a wider search. Its own record lists doubts.", "PBEsol": -0.55, "r²SCAN+rVV10": 0.19, "RPBE": -0.53}, {"member": "6 atoms", "note": "In r²SCAN+rVV10 its lone adatom is another, from a wider search. Its own record lists doubts.", "PBEsol": -0.11, "r²SCAN+rVV10": 0.51, "RPBE": -0.08}], "agreement": {"margin": 0.05, "r²SCAN+rVV10 against PBEsol": {"on_each_member's_sign": {"agree": 3, "disagree": 2}, "on_each_pair's_order": {"agree": 9, "disagree": 0, "too_close_to_tell": 1}, "mean_difference": 0.378, "mean_absolute_difference_as_percent_of_the_mean_size": 45.7, "mean_absolute_difference_in_changes_between_members_as_percent_of_their_mean_size": 32.4}, "RPBE against PBEsol": {"on_each_member's_sign": {"agree": 5, "disagree": 0}, "on_each_pair's_order": {"agree": 10, "disagree": 0}, "mean_difference": -0.244, "mean_absolute_difference_as_percent_of_the_mean_size": 31.9, "mean_absolute_difference_in_changes_between_members_as_percent_of_their_mean_size": 30.4}}}, {"quantity": "binding of the last atom, against a lone adatom, in eV", "methods_and_checks": ["Slab DFT in our DFT code, on the lowest flat and heaped clusters that a search with learned potentials and DFT found. Each semilocal method relaxed those, and any hybrid's or VASP's values are single points. A positive binding is a gain. One that breaks or much stretches a bond of the slab counts as reacted, and is used only where no other was found, or where most clusters react. A cluster is heaped if an atom sits on top of others, or stands over 1.2 Å above one and clearly further from the slab, so an upright one counts. Any other is called flat, and can be tilted, puckered or even three-dimensional. Either may be a saddle. This method missed our own marks against measurements. In r²SCAN+rVV10, dimers' binding on metals had a median error of 47% (0.09 eV; always guessing the measured median gives 34%), too strong in 6 of 14, with the right sign in 10 of 11 changes over 0.1 eV. Lone atoms' binding, nearly all on metals, had a median error of 26% (0.53 eV; always guessing the measured median gives 15%), too strong in 21 of 26, with the right sign in 48 of 62 changes over 0.1 eV. Whether the flat cluster of six is the lower gave the observed wetting in 50 of 59 pairs, and wrongly said 'wets' in 9 and 'does not wet' in 0, while guessing that metals alone are wetted gets 50. No nitride, silica or passivated face was among these. The search can miss a form's lowest cluster, and the slab, its mesh or a sheet's cell can be too small. A search of twice the effort from another seed, on 25 random pairs whose surface mostly stays intact, ended over 0.1 eV lower for 8 of 129 structures and as much higher for 1 (by at most 1.2 eV, or 11% of that one's binding against free atoms). It found 6 forms that the first hadn't, and missed 3. With a denser mesh (and a metal one layer thicker) or a wider sheet, the binding per atom of 12 clusters of four against free atoms moved by at most 0.09 eV (2%). Heaped less flat moved by at most 0.11 eV (10% of its mean size), but for one case whose new search missed the lowest heap, by 2.0 eV."], "members": [{"member": "2 atoms", "note": "A reacted structure lies 0.5 eV lower in PBEsol. In r²SCAN+rVV10 its lone adatom is another, from a wider search. Its own record lists doubts.", "PBEsol": 0.4, "r²SCAN+rVV10": 0.12, "RPBE": 0.02}, {"member": "3 atoms", "note": "In r²SCAN+rVV10 its lone adatom is another, from a wider search. Its own record lists doubts.", "PBEsol": 1.14, "r²SCAN+rVV10": 0.55, "RPBE": 0.71}, {"member": "4 atoms", "note": "In r²SCAN+rVV10 its lone adatom is another, from a wider search. Its own record lists doubts.", "PBEsol": 1.08, "r²SCAN+rVV10": 0.89, "RPBE": 0.78}, {"member": "5 atoms", "note": "In r²SCAN+rVV10 its lone adatom is another, from a wider search. Its own record lists doubts.", "PBEsol": 1.02, "r²SCAN+rVV10": 0.63, "RPBE": 0.76}, {"member": "6 atoms", "note": "In r²SCAN+rVV10 its lone adatom is another, from a wider search. Its own record lists doubts.", "PBEsol": 0.57, "r²SCAN+rVV10": 0.42, "RPBE": 0.09}], "agreement": {"margin": 0.05, "r²SCAN+rVV10 against PBEsol": {"on_each_member's_sign": {"agree": 5, "disagree": 0}, "on_each_pair's_order": {"agree": 8, "disagree": 2}, "mean_difference": -0.32, "mean_absolute_difference_as_percent_of_the_mean_size": 38.0, "mean_absolute_difference_in_changes_between_members_as_percent_of_their_mean_size": 54.3}, "RPBE against PBEsol": {"on_each_member's_sign": {"agree": 4, "disagree": 0, "too_close_to_tell": 1}, "on_each_pair's_order": {"agree": 7, "disagree": 1, "too_close_to_tell": 2}, "mean_difference": -0.37, "mean_absolute_difference_as_percent_of_the_mean_size": 43.9, "mean_absolute_difference_in_changes_between_members_as_percent_of_their_mean_size": 28.6}}}, {"quantity": "energy per atom over the bulk metal, in eV", "methods_and_checks": ["Slab DFT in our DFT code, on the lowest flat and heaped clusters that a search with learned potentials and DFT found. Each semilocal method relaxed those, and any hybrid's or VASP's values are single points. A positive binding is a gain. One that breaks or much stretches a bond of the slab counts as reacted, and is used only where no other was found, or where most clusters react. A cluster is heaped if an atom sits on top of others, or stands over 1.2 Å above one and clearly further from the slab, so an upright one counts. Any other is called flat, and can be tilted, puckered or even three-dimensional. Either may be a saddle. This method missed our own marks against measurements. In r²SCAN+rVV10, dimers' binding on metals had a median error of 47% (0.09 eV; always guessing the measured median gives 34%), too strong in 6 of 14, with the right sign in 10 of 11 changes over 0.1 eV. Lone atoms' binding, nearly all on metals, had a median error of 26% (0.53 eV; always guessing the measured median gives 15%), too strong in 21 of 26, with the right sign in 48 of 62 changes over 0.1 eV. Whether the flat cluster of six is the lower gave the observed wetting in 50 of 59 pairs, and wrongly said 'wets' in 9 and 'does not wet' in 0, while guessing that metals alone are wetted gets 50. No nitride, silica or passivated face was among these. The search can miss a form's lowest cluster, and the slab, its mesh or a sheet's cell can be too small. A search of twice the effort from another seed, on 25 random pairs whose surface mostly stays intact, ended over 0.1 eV lower for 8 of 129 structures and as much higher for 1 (by at most 1.2 eV, or 11% of that one's binding against free atoms). It found 6 forms that the first hadn't, and missed 3. With a denser mesh (and a metal one layer thicker) or a wider sheet, the binding per atom of 12 clusters of four against free atoms moved by at most 0.09 eV (2%). Heaped less flat moved by at most 0.11 eV (10% of its mean size), but for one case whose new search missed the lowest heap, by 2.0 eV."], "members": [{"member": "2 atoms", "note": "A reacted structure lies 0.5 eV lower in PBEsol. In r²SCAN+rVV10 its lone adatom is another, from a wider search. Its own record lists doubts.", "PBEsol": 1.59, "r²SCAN+rVV10": 1.12, "RPBE": 1.38}, {"member": "3 atoms", "note": "In r²SCAN+rVV10 its lone adatom is another, from a wider search. Its own record lists doubts.", "PBEsol": 1.28, "r²SCAN+rVV10": 0.96, "RPBE": 1.15}, {"member": "4 atoms", "note": "In r²SCAN+rVV10 its lone adatom is another, from a wider search. Its own record lists doubts.", "PBEsol": 1.13, "r²SCAN+rVV10": 0.79, "RPBE": 1.01}, {"member": "5 atoms", "note": "In r²SCAN+rVV10 its lone adatom is another, from a wider search. Its own record lists doubts.", "PBEsol": 1.06, "r²SCAN+rVV10": 0.74, "RPBE": 0.94}, {"member": "6 atoms", "note": "In r²SCAN+rVV10 its lone adatom is another, from a wider search. Its own record lists doubts.", "PBEsol": 1.09, "r²SCAN+rVV10": 0.75, "RPBE": 1.0}], "agreement": {"margin": 0.04, "r²SCAN+rVV10 against PBEsol": {"on_each_member's_sign": {"agree": 5, "disagree": 0}, "on_each_pair's_order": {"agree": 8, "disagree": 0, "too_close_to_tell": 2}, "mean_difference": -0.358, "mean_absolute_difference_as_percent_of_the_mean_size": 29.1, "mean_absolute_difference_in_changes_between_members_as_percent_of_their_mean_size": 25.6}, "RPBE against PBEsol": {"on_each_member's_sign": {"agree": 5, "disagree": 0}, "on_each_pair's_order": {"agree": 8, "disagree": 0, "too_close_to_tell": 2}, "mean_difference": -0.134, "mean_absolute_difference_as_percent_of_the_mean_size": 10.9, "mean_absolute_difference_in_changes_between_members_as_percent_of_their_mean_size": 20.0}}}]}